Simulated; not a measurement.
{"formula": "Ca2Pt5Ge3", "space_group": "Ibam", "property": "plasma frequency and Fermi velocity", "method": {"name": "r²SCAN", "program": "The DFT code and BoltzTraP2 26.3.1", "known_error": "In our tests on 28 metals, its plasma frequencies missed the measured ones by 13% in the median and were mostly too high, most of all in the magnets Fe and FeSn, at 1.7 and 2.6 times the measured."}, "notes": ["BoltzTraP2 interpolated the bands from 1719 irreducible k-points. The sums over the Fermi surface are at 300 K, without spin–orbit coupling. The plasma frequency is Drude's, unscreened. All electrons are taken to have one mean free path λ, which isn't calculated. Correlations that make electrons heavier are left out."], "structure": {"cell": {"a": 9.781, "b": 13.351, "c": 5.751}, "sites": [["Ca", "8j", 0.231, 0.3619, 0], ["Pt", "4a", 0, 0, 0.25], ["Pt", "8g", 0, 0.2148, 0.25], ["Pt", "8j", 0.1063, 0.6281, 0], ["Ge", "4b", 0.5, 0, 0.25], ["Ge", "8j", 0.1492, 0.1094, 0]], "relaxed_in": "r²SCAN", "starting_structure": "a guess, made by putting other elements into another crystal's structure, and relaxing or resizing it with learned potentials"}, "values": {"plasma_frequency_eV": 2.82, "rms_fermi_velocity_1e5_m_per_s": 3.29, "resistivity_times_mean_free_path_1e-16_ohm_m2": 22.5, "lowest_plasma_frequency_eV": 2.62, "highest_plasma_frequency_eV": 3.03, "resistivity_times_mean_free_path_along_best_axis_1e-16_ohm_m2": 21.6, "resistivity_times_mean_free_path_along_worst_axis_1e-16_ohm_m2": 23.2}, "ground_state": {"method": "r²SCAN", "program": "dft", "energy_above_hull_meV_per_atom": 19, "magnetic_order": "none"}, "notes_on_the_results": {"notes": ["The plasma frequency is 3.03 eV along a, 2.81 along c and 2.62 along b, with a root mean square of 2.82. On their own k-mesh, these sums have 0.53 states per eV and atom at the Fermi level.", "The resistivity times λ is 21.6 × 10⁻¹⁶ Ω m² along a, 22.7 along c and 23.2 along b, with a harmonic mean of 22.5."]}, "run_times": {"this_property": ["r²SCAN single point with band energies, 11 runs (20 atoms, 135 k-points): from 23 s (bands at 106 k-points) to 2.7 min (bands at 320 k-points) on 16 vCPUs, summing to 11 min.", "BoltzTraP2, band interpolation and Boltzmann transport, 5 runs (20 atoms, 9 bands): from 3 s (38 irreducible k-points) to 16 s (1,719 irreducible k-points) on 4 vCPUs (AMD EPYC), summing to 29 s.", "Together these used 3.1 vCPU-hours."]}}